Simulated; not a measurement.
{"property": "segregation of a dopant, solute or vacancy to a planar fault", "host": "TiN", "host_structure": "rock-salt", "fault": "top of the slip by 1/2[1 -1 0] on (1 1 0)", "guest": "Pd on a site of Ti", "series": ["Guests on sites of Ti at the top of the slip by 1/2[1 -1 0] on (1 1 0) in rock-salt TiN"], "definition": "A segregation energy is that of the cell with the guest at a site, less that with it at the reference, 11.4 Å from the fault's middle. A negative one means that the fault binds the guest. The crystal has slipped by 0.50 of the vector, where its energy is highest, so a negative one lowers the barrier to slip.", "method": "r²SCAN, with plane waves and PAW, in a fixed periodic cell of 120 sites, in which the faults lie 23 Å apart and the guest 7.3 Å from its images. The learned potential PET-MAD, which knows no charge, relaxed 15 starts, with the guest or its neighbours pushed off each site. r²SCAN relaxed every atom, from each ideal site and from a form off it, keeping each start's symmetry, with each atomic plane's centre held sideways. The plane waves faded out smoothly about a cutoff of 510 eV, with Gaussian smearing of 0.2 eV, and energies are taken to zero width. It was relaxed on 4×4×1 k-points, and its energy is on 10×10×2. The DFT code's search for lower electronic states ran on each final structure, on the coarser mesh, and included magnetic ones. PBEsol and RPBE repeated the main sites as single points on r²SCAN's structures, at 480 and 480 eV. The structures were scaled by 0.993 for PBEsol and 1.010 for RPBE, which brings the pure host to that functional's own volume. There is no spin–orbit coupling, and no vibration or temperature. Neighbours are listed out to 2.58 Å, or to 1.22 times the nearest one's distance if that is more.", "known_errors": "These segregation energies haven't been checked against measurements. Wider or longer cells, or denser k-meshes, moved the energies of ten substitutional solutes in nonmagnetic elemental metals by 0.005 eV (5%) on average, and at most by 0.02. Larger cells weren't tried in compounds. A search with three times the starts and no symmetry changed one of 13 cases drawn at random, none of them an interstitial, by over 0.01 eV. That was Ni in TiN, by 0.06, which can leave its site in several directions. A metal's expansion is an estimate, corrected by the finer mesh's stress and a guessed stiffness, and can differ by 0.05 Å from its relaxed structure's.", "doubts": ["Some of these results are doubtful; see the notes after them."], "segregation_energy_on_the_site_nearest_the_fault's_middle_eV": {"r2SCAN": -1.654, "PBEsol": -1.629, "RPBE": -1.51}, "agreement": "The methods agree on the sign. They span 0.144, or 9% of their mean size.", "lowest_site_near_the_fault": {"height_ang": 2.41, "segregation_energy_eV": {"r2SCAN": -1.664, "PBEsol": -1.602, "RPBE": -1.574}}, "sites": [{"height_ang": 1.0, "segregation_energy_eV": {"r2SCAN": -1.654, "PBEsol": -1.629, "RPBE": -1.51}, "r2SCAN": {"without_the_guest": {"neighbours_ang": "1 N at 1.997, 2 N at 2.047, 2 N at 2.116", "bader_charge_e": 1.76}, "neighbours_ang": "1 N at 2.007, 1 N at 2.132, 2 N at 2.284, 1 N at 2.545", "move_off_the_site_ang": 0.38, "bader_charge_e": 0.27, "segregation_on_the_coarser_mesh_eV": -1.654}}, {"height_ang": 2.41, "segregation_energy_eV": {"r2SCAN": -1.664, "PBEsol": -1.602, "RPBE": -1.574}, "r2SCAN": {"without_the_guest": {"neighbours_ang": "2 N at 2.065, 2 N at 2.116, 2 N at 2.128", "bader_charge_e": 1.86}, "neighbours_ang": "2 N at 2.005, 2 N at 2.442", "move_off_the_site_ang": 1.18, "bader_charge_e": -0.09, "segregation_on_the_coarser_mesh_eV": -1.655}}, {"height_ang": 3.91, "segregation_energy_eV": {"r2SCAN": -0.263}, "r2SCAN": {"without_the_guest": {"neighbours_ang": "2 N at 2.116, 4 N at 2.124", "bader_charge_e": 1.81}, "neighbours_ang": "1 N at 2.084, 1 N at 2.240, 1 N at 2.260, 1 N at 2.269, 1 N at 2.426", "move_off_the_site_ang": 0.37, "bader_charge_e": 0.26, "segregation_on_the_coarser_mesh_eV": -0.256}}, {"height_ang": 9.9, "segregation_energy_eV": {"r2SCAN": 0.002}, "r2SCAN": {"without_the_guest": {"neighbours_ang": "6 N at 2.116", "bader_charge_e": 1.83}, "neighbours_ang": "1 N at 2.005, 1 N at 2.234, 1 N at 2.267, 1 N at 2.282, 1 N at 2.398", "move_off_the_site_ang": 0.37, "bader_charge_e": 0.31, "segregation_on_the_coarser_mesh_eV": 0.01}}, {"height_ang": 11.39, "role": "the reference", "stands_at_eV": 0.0, "r2SCAN": {"without_the_guest": {"neighbours_ang": "6 N at 2.116", "bader_charge_e": 1.83}, "neighbours_ang": "1 N at 2.020, 1 N at 2.172, 2 N at 2.276, 1 N at 2.460", "move_off_the_site_ang": 0.38, "bader_charge_e": 0.31}}], "relaxation_volume_at_the_reference_from_the_cell's_pressure_r2SCAN_ang3": 5.3, "clean_fault_r2SCAN": {"energy_mJ_per_m2": 1446, "expansion_along_the_normal_ang": 0.37, "volume_for_each_site_ang3": 9.63}, "perfect_crystal_r2SCAN": {"space_group": "Fm-3m (225)", "unstrained_cell_to_which_the_indices_refer": {"a_ang": 4.232, "b_ang": 4.232, "c_ang": 4.232, "alpha": 90.0, "beta": 90.0, "gamma": 90.0}, "bulk_modulus_at_fixed_shape_and_sites_GPa": 296}, "structures_r2SCAN": {"about": "The atoms are those nearest the guest, in Å from it, with z along the fault's normal.", "cell_ang": [[5.985, -4.232, 0.0], [5.985, 4.232, 0.0], [0.0, -2.116, 22.804]], "at_a_height_of_1.0_ang": ["Pd 0.000 0.000 0.000", "N 0.350 0.002 -1.976", "N -1.248 0.001 1.728", "N 0.402 -2.238 0.209", "N 0.400 2.241 0.211", "N 1.903 0.002 1.691", "Ti -2.618 0.002 0.222", "Ti 0.324 -2.071 -1.789", "Ti 0.324 2.073 -1.790", "Ti -1.177 -2.081 1.632", "Ti -1.176 2.085 1.633", "Ti 0.344 0.001 3.092", "Ti 1.795 -2.114 1.602", "Ti 1.797 2.115 1.603", "N -2.686 0.001 -1.793", "Ti 3.303 0.001 0.263", "N -2.631 -2.116 0.199", "N -2.631 2.120 0.199", "Ti -1.195 0.002 -3.233", "Ti 1.844 0.000 -3.245", "N 3.288 0.001 -1.771", "N 0.318 -2.113 3.132", "N 0.318 2.115 3.132", "Ti -2.676 -2.120 -1.799", "Ti -2.676 2.124 -1.798"], "at_the_reference": ["Pd 0.000 0.000 0.000", "N 1.559 -0.001 -1.284", "N -1.788 -0.001 -1.233", "N -0.153 2.233 0.412", "N -0.153 -2.235 0.411", "N 1.455 -0.001 1.984", "N -1.701 -0.001 1.952", "Ti -0.134 -0.001 -2.664", "Ti 1.377 -2.091 -1.145", "Ti 1.379 2.090 -1.145", "Ti 2.834 -0.001 0.378", "Ti -1.636 2.086 -1.133", "Ti -1.636 -2.088 -1.134", "Ti 1.365 2.087 1.863", "Ti 1.366 -2.089 1.863", "Ti -3.118 -0.001 0.375", "Ti -1.615 2.088 1.850", "Ti -1.615 -2.090 1.849", "Ti -0.127 -0.002 3.335", "N -0.128 2.108 -2.634", "N -0.128 -2.110 -2.635", "N 2.853 2.112 0.363", "N 2.853 -2.114 0.363"]}, "notes_on_the_results": {"doubts": ["An atom moved by 1.2 Å, so a defect has left the site by which it's listed.", "The guest lies 0.38 Å off its site at the reference, and not every direction was tried at each site. "]}, "run_times": ["r²SCAN relaxation of the perfect crystal, in the DFT code (2 atoms): 21 s on 8 vCPUs (AMD EPYC).", "r²SCAN single points of the perfect crystal, in the DFT code (30 atoms): 442 s on 8 vCPUs (AMD EPYC).", "r²SCAN relaxations and single points along a slip, in the DFT code, 6 runs (30 atoms): 153 to 212 s each on 16 vCPUs (AMD EPYC).", "a search of a guest's sites and forms on the learned potential PET-MAD (120 atoms): 57 s on 16 vCPUs (Intel Xeon).", "r²SCAN runs of the wide cell without a guest, in the DFT code, 2 runs (120 atoms): 94 to 891 s each on 16 vCPUs (AMD EPYC).", "r²SCAN relaxation and single point of a guest at one site, in the DFT code, 10 runs (120 atoms): 1,300 to 4,888 s each on 16 vCPUs (AMD EPYC, Intel Xeon).", "PBEsol search for the perfect crystal's volume, in the DFT code (2 atoms): 8 s on 8 vCPUs (AMD EPYC).", "PBEsol single points on r²SCAN's structures, in the DFT code, 3 runs (120 atoms): 549 to 772 s each on 16 vCPUs (AMD EPYC, Intel Xeon, Intel Xeon 6975P-C).", "RPBE search for the perfect crystal's volume, in the DFT code (2 atoms): 6 s on 8 vCPUs (AMD EPYC).", "RPBE single points on r²SCAN's structures, in the DFT code, 3 runs (120 atoms): 773 to 1,061 s each on 16 vCPUs (Intel Xeon, Intel Xeon Platinum 8488C)."]}